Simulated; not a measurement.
{"reaction": "Ir(C2H4)Cp + Cl2 → Ir(C2H4)CpCl2", "what": "Oxidative addition in the gas: the metal inserts into the Cl–Cl bond of Cl2.", "abbreviations": {"Cp": "cyclopentadienyl, C5H5"}, "about": "One reaction of two uncharged molecules in the gas. The first is a precursor for atomic layer or chemical vapour deposition, a fragment of one or the product of its earlier exchanges, and the other a co-reactant, etchant, by-product or radical that it may meet. Such reactions run where doses overlap, and are only analogues of those on a surface. The reaction was listed by rule, so the same pair may react faster in another way, and its molecules may never have been made. Each is taken as a monomer, though some, such as BH3 and many of Al's, dimerise. Formulas show which atoms are joined, and no multiple bonds.", "method": {"program": "PySCF 2.15.1, in Gaussian basis sets with density fitting. Elements beyond Kr have scalar-relativistic core potentials, and lighter ones no relativity.", "search": "The learned potential OrbMol-v2 searched each molecule's shapes, conformers and spins. It sought the path from random guesses with the bonds half made, and by drawing the free molecules together, and followed each saddle down on both sides. Isomers of one complex are taken to interconvert freely.", "structures": "The lowest few forms of each molecule and the lowest path's saddles were relaxed in ωB97X-D3(BJ), in def2-TZVP with def2-SVP on C and H. So were that path's intermediates, and the reactants' complex and the deepest one where the potential binds them by over 34 kJ/mol, in one whole spin. That functional also gave the harmonic vibrations (by finite differences), the dipoles, the Mayer bond orders and the Hirshfeld charges, whose free atoms are spherical, spin-restricted Hartree–Fock ones.", "energies": "Single points on those structures in def2-TZVPD, with no counterpoise correction. ωB97M-V is the main method, and each molecule has the spin that is lowest in it. Open shells are unrestricted, and so is a singlet saddle, pair's complex or molecule with a partly filled d shell, where ωB97X-D3(BJ) finds that lower. Those states were tested for stability only in that functional, from which the others start. The d⁰ molecules of Cr, Ru and Os were tested too, unless a doubt says otherwise, but are taken as open shells only where all four functionals prefer that by 8 kJ/mol or more, since exact exchange favours it. Other singlet molecules are restricted and untested. r²SCAN has no exact exchange, and usually puts barriers too low. Spin–orbit coupling is left out, but for the levels of free O, OH and halogen atoms, which are from separate first-order PBE0 runs in our DFT code.", "CCSD(T)": "On restricted Hartree–Fock orbitals with a frozen core, in def2-TZVPP, plus MP2's change on going to def2-QZVPP. It isn't extrapolated to a complete basis. Transition metals' outer s and p shells, and the d shells of Ga to Br and In to I, are correlated in these valence bases with no counterpoise correction, which overbinds their saddles and complexes (by up to 26 kJ/mol, or 39%, in a few tests in MP2).", "thermal_terms": "Ideal gases at 1 bar, of rigid rotors with unscaled harmonic vibrations, each in one conformer. The entropy of modes under about 100 cm⁻¹ is damped by Grimme's formula. All the methods share these terms."}, "known_errors": ["Against measurements on small molecules, ωB97M-V missed three of our five marks. Its reaction enthalpies are off by 7 kJ/mol on average (8%) in 27 cases with no transition metal, which passed, and by 20 (24%) in 14 with one, which missed. Its 16 rates of abstraction are off threefold on average, which passed. Its 12 other rates are off twentyfold, and their changes between like cases by 106%, which missed. The worst are its only two of transition metals: Ti(NMe2)4 with NH3 is ten million times too slow, for no known reason, and Fe(CO)4 with H2, which changes spin, 20,000 times too fast. Its 20 activation energies are off by 7 kJ/mol (42%), which missed. In that order CCSD(T), which lacks that Ti case, is off by 6%, 16%, elevenfold, eightfold and 21%. Four more cases have no calculated rate. Nearly all the rates are of silanes and germanes, and none is of Mo, W, Ru, Rh or Ir, nor of an exchange between centres, a silylation, an addition to an oxo or a transfer of O.", "In 47 random cases with a rate, most of them small, a separate search from other random starts gave one over ten times higher in 1 (2%), by 300,000 times, and over ten times lower in 2.", "DFT refines only the potential's lowest saddle for a stage, unless that fails. "], "molecules": {"Ir(C2H4)Cp": {"spin": "singlet", "charges_e": ["Ir +0.16"], "dipole_D": 1.53, "symmetry_number": 1}, "Cl2": {"spin": "singlet", "reacting_bonds": ["Cl–Cl 1.98 Å, order 1.10"], "charges_e": ["Cl -0.00"], "dipole_D": 0.0, "symmetry_number": 2}, "Ir(C2H4)CpCl2": {"spin": "singlet", "reacting_bonds": ["Ir–Cl 2.36 Å, order 0.81", "Ir–Cl 2.34 Å, order 0.83"], "charges_e": ["Ir +0.26"], "dipole_D": 7.76, "symmetry_number": 1}}, "the_parted_bond_in_the_product": "Cl–Cl 3.21 Å, order 0.00", "reaction_enthalpy_at_298_K_kJ_mol": {"ωB97M-V": -362.6, "PW6B95-D3(BJ)": -353.5, "PBE0-D3(BJ)": -357.4, "r²SCAN-D4": -372.0, "CCSD(T)": -365.9, "range": "18.5 kJ/mol, 5% of their mean size", "signs": "agree"}, "of_which_zero_point_kJ_mol": 12.3, "reaction_entropy_at_298_K_J_mol_K": -157.4, "ωB97M-V_reaction_free_energy_at_1_bar_kJ_mol": {"100 °C": -303.7, "200 °C": -288.0, "300 °C": -272.4, "400 °C": -257.0}, "paths": [{"whole_spin": "singlet", "tries": 104, "path": "The lowest found, which DFT didn't confirm whole, so it has no rate. A lower one may exist.", "stages": [{"no_saddle_in_DFT": "The potential has one between the reactants' complex and the product. DFT converged no saddle from it.", "electronic_energy_of_the_potentials_saddle_over_the_free_reactants_kJ_mol": {"ωB97M-V": -124.1, "PW6B95-D3(BJ)": -136.7, "PBE0-D3(BJ)": -143.0, "r²SCAN-D4": -161.0, "range": "36.9 kJ/mol, 26% of their mean size", "signs": "agree"}}]}], "run_times": ["search over shapes, conformers and spins, with the learned potential OrbMol-v2, 3 runs (2 to 19 atoms): 12 to 146 s each on 4 vCPUs (AMD EPYC).", "ωB97X-D3(BJ) relaxations and vibrations, and single points in four functionals, in PySCF, 2 runs (17 to 19 atoms): 1,036 to 3,380 s each on 8 vCPUs (AMD EPYC).", "ωB97X-D3(BJ) relaxations and vibrations, and single points in four functionals, in PySCF (2 atoms): 15 s on 4 vCPUs (Intel Xeon).", "search for a reaction's path, with the learned potential OrbMol-v2 (19 atoms): 460 s on 16 vCPUs (Intel Xeon).", "ωB97X-D3(BJ) saddle search and vibrations, and single points in four functionals, in PySCF (19 atoms): 7,260 s on 8 vCPUs (AMD EPYC).", "ωB97X-D3(BJ) relaxation of a complex, in PySCF (19 atoms): 4,470 s on 8 vCPUs (AMD EPYC).", "CCSD(T) in a triple-zeta basis, and MP2 in that and a quadruple-zeta one, in PySCF, 2 runs (17 to 19 atoms): 3,228 to 11,928 s each on 32 vCPUs (AMD EPYC).", "CCSD(T) in a triple-zeta basis, and MP2 in that and a quadruple-zeta one, in PySCF (2 atoms): 20 s on 4 vCPUs (AMD EPYC)."]}